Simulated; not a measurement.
{"material": "P-3m1 Ta₂C(10-10) on Fm-3m HoN(100)", "family": "metals on semiconductors and insulators", "design": {"substrate": "HoN", "film": "Ta2C", "fit": 1}, "method": "One abrupt interface between two stoichiometric slabs in vacuum, at 0 K, with the film strained to the substrate. Indices are on the axes of each space group's standard setting. Each crystal was relaxed beforehand in r²SCAN+rVV10 in VASP. The learned potential PET-MAD ranked its faces and endings, and with D3 chose the arrangement, and but for magnetic metals and some other magnets set the film's thinning and inner displacements and each slab's far face, which DFT holds as they are. r²SCAN+rVV10 in our DFT code (PAW, 480 eV, dipole correction) relaxed up to 6 Å on each side of the interface, and the same atoms of each slab alone, for up to three pairs of endings. The values are those of the pair with the highest work of separation less the cost of its two cuts, which is the potential's less what the bare slabs gain in DFT. Band edges are those of the unstrained bulk crystals in HSE06, plus any spin–orbit shift from r²SCAN in VASP, lined up by the atoms' potentials in each slab's middle, and followed to the interface along any field there.", "check_against_measurements": {"summary": "The barriers were compared with published measurements on 249 pairs, whatever face was measured and with a pair's two barriers related by its measured gap, and were 0.45 eV off for electrons and 0.53 for holes (root mean square), with the largest misses on wide gaps. Their differences between two substrates under one metal beat predicting none, though for electrons only narrowly without the gaps of over 5 eV, but those between two metals on one substrate didn't: they were 0.44 eV off against 0.38, though 70% of those measured at 0.2 eV or more had the right sign. The works were compared with those of 62 pairs, mostly from liquid drops on ceramics or glass and then raised by 28% (the median by which the solid metals' calculated surface energies exceed their liquids' measured surface tensions), and were 0.76 J/m² too high on average, most of all on nitrides, SiC and diamond, and their differences were worse than predicting none (1.04 against 0.54 J/m²). The dipole is unchecked. Where two metals' barriers were calculated to differ by 0.65 eV or more, the measured difference was typically a third of that, so a ranking of metals is the calculation's, and may not hold in real contacts. The 25 electron barriers that were calculated at 0.6 eV or less, with 1.5 eV or more for holes, were 0.5 eV too low on average. About a fifth of the library was added after this comparison: most of its magnets, ordered alloys and semimetals, every crystal of over 24 atoms, and those with Pr, Nd or a noble gas. Eleven electron barriers with those metals, seven of them Cr's, were then 0.77 eV off, or 0.43 without Cr on BN, which was 2.2 eV too low. Three more were stopped unfinished.", "properties": {"electron barrier": {"bar": "missed, with an error in a change of substrate of 0.63 eV, against a bar of 0.40 and 1.31 for predicting no change", "least_change_taken_as_resolved": "0.65 eV"}, "hole barrier": {"bar": "missed, with an error in a change of substrate of 0.80 eV, against a bar of 0.40 and 1.71 for predicting no change", "least_change_taken_as_resolved": "0.8 eV"}}, "failed": {"a barrier's change between two metals on one substrate": "an error of 0.44 eV, against a bar of 0.40 and 0.38 for predicting no change", "work of separation": "an error in a change of 1.04 J/m², against a bar of 0.45 and 0.54 for predicting no change"}}, "known_limit": "Against measurements of liquid metals on crystals with a gap, this method's works of separation did worse than predicting no change. They are those of ideal, clean faces, and can be many times the measured ones, above all on diamond, SiC and nitrides. Where our DFT code holds a lanthanide's 4f shell in the core, it uses pslibrary's PAW files with an added f projector. That projector was set by agreement with VASP, so a repeat in VASP isn't wholly independent.", "warnings": ["The 4f electrons of Ho are held in the core, as for a trivalent atom, by pslibrary's PAW files with an added f projector that was set by agreement with VASP.", "Nothing tests how far the two crystals would react in time, or whether this interface could be grown. Other faces, endings or oxygen contents can give very different values."], "caution": "Some of these results are doubtful; see the notes after them.", "substrate": {"formula": "HoN", "space_group": "Fm-3m", "lattice_lengths_A": [4.844, 4.844, 4.844], "face": "(100)", "cells_in_the_ending": 1, "outer_planes_before_relaxing": "HoN, HoN at 2.4 Å", "on_the_relaxed_bare_face": "each element's outermost atom lies at a depth of 0.0 Å for Ho and 0.0 Å for N", "hse06_gap_eV": 0.83, "r2scan_rvv10_gap_without_spin_orbit_coupling_eV": 0.37, "spin_orbit_coupling_included": true, "bare_ionisation_energy_eV": 3.91, "bare_electron_affinity_eV": 3.08}, "film": {"formula": "Ta2C", "space_group": "P-3m1", "lattice_lengths_A": [3.103, 3.103, 4.935], "face": "(10-10)", "cells_in_the_ending": 1, "outer_planes_before_relaxing": "Ta, Ta at 0.9 Å, C at 1.8 Å, Ta at 2.7 Å", "on_the_relaxed_bare_face": "each element's outermost atom lies at a depth of 0.0 Å for Ta and 1.6 Å for C", "note": "The lattice lengths are the unstrained crystal's, and the bare levels the strained film's.", "bare_work_function_eV": 4.3}, "fit": "3 cells of Ta₂C(10-10) on 4 of HoN(100), with [0001] along [001], in 46.9 Å² and 125 atoms; the film is strained by +4.1% and −1.8% in the plane and −0.6% along its normal", "values": {"electron_barrier_eV": -0.26, "hole_barrier_eV": 1.09, "work_of_separation_J_per_m2": 2.27, "shortest_distance_across_A": 2.09, "interface_dipole_eV": 1.48}, "standard_errors": {"work_of_separation_J_per_m2": 0.06, "electron_barrier_eV": 0.27, "hole_barrier_eV": 0.27, "interface_dipole_eV": 0.35, "shortest_distance_across_A": 0.01}, "definitions": {"electron_barrier_eV": "The substrate's conduction edge less the Fermi level.", "hole_barrier_eV": "The Fermi level less the substrate's valence edge.", "work_of_separation_J_per_m2": "The energy to part the interface into two relaxed slabs, with the film still strained.", "shortest_distance_across_A": "The shortest distance between an atom of the substrate and one of the film.", "interface_dipole_eV": "How far joining raises the film's levels against the substrate's, from where a common vacuum level puts them.", "standard_errors": "Rough allowances for tied endings, a field in a slab, charge in r²SCAN's bands or a semimetal's gap on the k-mesh. They aren't statistical, and leave out the method's own error."}, "search": ["the learned potential PET-MAD, with D3's dispersion, relaxed 30 placings of 3 pairs of endings, and has a work of separation of 2.40 J/m² for this one", "HoN ends, before relaxing and in one cell of its face, in HoN, HoN at 2.4 Å", "Ta₂C ends, before relaxing and in one cell of its face, in Ta, Ta at 0.9 Å, C at 1.8 Å, Ta at 2.7 Å", "the potential has no spin, and was given Y in place of Ho"], "other_endings": ["in the same DFT with Ta₂C ending in Ta, C at 0.9 Å, Ta at 1.8 Å, Ta at 2.7 Å, which ranks 0.00 J/m² behind: electron barrier −0.41 eV, hole barrier 1.24 eV, dipole +1.02 eV and work of separation 2.15 J/m², with a bare work function of 3.69 eV for Ta₂C and Ta–N nearest across (its joined cell's furthest atom, of Ta, moved 0.72 Å; less sure, for charge in r²SCAN's own bands and a negative barrier)", "in the same DFT with Ta₂C ending in C, Ta at 0.9 Å, Ta at 1.8 Å, C at 2.7 Å, which ranks 0.72 J/m² behind: electron barrier 0.10 eV, hole barrier 0.73 eV, dipole +2.13 eV and work of separation 1.56 J/m², with a bare work function of 5.31 eV for Ta₂C and Ta–N nearest across (its joined cell's furthest atom, of Ta, moved 0.61 Å; less sure, for charge in r²SCAN's own bands)", "another pair of endings ties with the first, in this ranking or in the potential's alone, so its values could have come first"], "bonding": "shortest distance across 2.09 Å (Ta–N, the film's atom first); contacts within 1.17 times their covalent radii and 0.7 Å of both atoms' shortest: Ta–N 6.4 per nm² at 2.09–2.11 Å, Ta–Ho 6.4 per nm² at 2.81–3.26 Å", "structure": {"cell_A": [[3.425, 3.425, 0.0], [-6.851, 6.851, 0.0], [0.0, 0.0, 50.4]], "symbols": "Ho N Ho N Ho N Ho N Ho N Ho N Ho N Ho N Ho N Ho N Ho N Ho N Ho N Ho N Ho N Ho N Ho N Ho N Ho N Ho N Ho N Ho N Ho N Ho N Ho N Ho N Ho N Ho N Ho N Ho N Ho N Ho N Ho N Ho N Ho N Ho N Ho N Ho N Ho N Ho N C Ta Ta C Ta Ta C Ta Ta C Ta Ta C Ta Ta C Ta Ta C Ta Ta C Ta Ta C Ta Ta C Ta Ta C Ta Ta C Ta Ta C Ta Ta C Ta Ta C Ta Ta", "substrate_atoms": 80, "positions_from_the_learned_potential_A": [[-1.71, 5.14, 6.97], [-3.43, 6.85, 7.01], [-3.42, 3.43, 9.37], [-1.72, 5.14, 9.35], [-1.71, 5.14, 11.83], [-3.43, 3.43, 11.83], [-3.43, 3.43, 14.26], [-1.71, 5.14, 14.26], [-1.71, 5.14, 16.68], [-3.43, 6.85, 16.68], [-3.43, 3.43, 19.1], [-1.71, 5.14, 19.1], [-1.71, 5.14, 21.52], [-3.43, 3.43, 21.52], [-3.43, 3.43, 23.95], [-1.71, 5.14, 23.95], [-1.71, 5.14, 26.36], [-3.44, 3.44, 26.42], [-3.4, 3.42, 28.87], [-1.76, 5.2, 29.04], [-1.71, 8.56, 6.97], [3.42, 3.42, 7.01], [-3.42, 6.85, 9.37], [-1.72, 8.56, 9.35], [-5.14, 5.14, 11.83], [-3.43, 6.85, 11.83], [-3.43, 6.85, 14.26], [-5.14, 5.14, 14.26], [-1.71, 8.56, 16.68], [-3.43, 10.28, 16.68], [-3.43, 6.85, 19.1], [-1.71, 8.56, 19.1], [-5.14, 5.14, 21.52], [-3.43, 6.85, 21.52], [-3.43, 6.85, 23.95], [-1.71, 8.56, 23.95], [-5.13, 5.14, 26.42], [-3.43, 6.85, 26.42], [-3.42, 6.85, 28.77], [-5.13, 5.15, 28.8], [-5.14, 8.56, 6.97], [-0.0, 3.42, 7.01], [-6.85, 6.85, 9.37], [1.71, 1.71, 9.35], [1.71, 1.71, 11.83], [0.0, 0.0, 11.83], [0.0, 0.0, 14.26], [1.71, 1.71, 14.26], [-5.14, 8.56, 16.68], [-0.0, 3.43, 16.68], [0.0, 0.0, 19.1], [-5.14, 8.56, 19.1], [1.71, 1.71, 21.52], [0.0, 0.0, 21.52], [0.0, 0.0, 23.95], [-5.14, 8.56, 23.95], [-5.13, 8.56, 26.37], [-6.84, 6.84, 26.43], [-0.01, 0.02, 28.88], [-5.08, 8.51, 29.04], [1.71, 5.14, 6.97], [-0.0, 6.85, 7.01], [0.0, 3.43, 9.37], [1.71, 5.14, 9.35], [-1.71, 1.71, 11.83], [0.0, 3.43, 11.83], [0.0, 3.43, 14.26], [-1.71, 1.71, 14.26], [1.71, 5.14, 16.68], [-0.0, 6.85, 16.68], [0.0, 3.43, 19.1], [1.71, 5.14, 19.1], [-1.71, 1.71, 21.52], [0.0, 3.43, 21.52], [0.0, 3.43, 23.95], [1.71, 5.14, 23.95], [1.71, 5.13, 26.4], [-0.01, 3.42, 26.45], [-0.02, 3.41, 28.82], [1.71, 5.14, 28.63], [-5.57, 6.98, 43.43], [2.85, 3.98, 42.74], [-4.62, 7.92, 41.87], [-4.32, 5.95, 40.96], [-2.9, 9.65, 40.0], [-3.43, 6.83, 39.17], [-5.44, 7.11, 38.27], [2.82, 3.97, 37.37], [-4.56, 7.97, 36.49], [-4.27, 5.99, 35.55], [-2.83, 9.67, 34.66], [-3.4, 6.86, 33.68], [-5.37, 7.11, 32.84], [-0.5, 0.64, 32.14], [-4.81, 8.35, 31.07], [-1.0, 2.41, 43.43], [0.56, 6.26, 42.74], [-0.06, 3.36, 41.87], [0.25, 1.38, 40.96], [1.67, 5.09, 40.0], [1.13, 2.26, 39.17], [-0.87, 2.54, 38.27], [0.54, 6.25, 37.37], [0.0, 3.4, 36.49], [0.28, 1.38, 35.62], [1.67, 5.09, 34.74], [1.21, 2.26, 33.91], [-0.85, 2.56, 33.1], [-2.77, 2.91, 32.13], [0.19, 3.6, 31.69], [-3.28, 4.7, 43.43], [-1.72, 8.55, 42.74], [-2.34, 5.64, 41.87], [-2.04, 3.66, 40.96], [-0.61, 7.37, 40.0], [-1.15, 4.55, 39.17], [-3.16, 4.83, 38.27], [-1.74, 8.54, 37.37], [-2.28, 5.69, 36.49], [-2.03, 3.69, 35.62], [-0.6, 7.43, 34.66], [-1.15, 4.62, 33.91], [-3.15, 4.89, 32.83], [-5.11, 5.16, 31.72], [-1.92, 5.45, 31.07]], "relaxed_positions_A": [[-1.71, 5.14, 6.97], [-3.43, 6.85, 7.01], [-3.42, 3.43, 9.37], [-1.72, 5.14, 9.35], [-1.71, 5.14, 11.83], [-3.43, 3.43, 11.83], [-3.43, 3.43, 14.26], [-1.71, 5.14, 14.26], [-1.71, 5.14, 16.68], [-3.43, 6.85, 16.68], [-3.43, 3.43, 19.1], [-1.71, 5.14, 19.1], [-1.71, 5.14, 21.52], [-3.43, 3.43, 21.52], [-3.43, 3.43, 23.95], [-1.71, 5.14, 23.95], [-1.72, 5.15, 26.34], [-3.45, 3.44, 26.39], [-3.34, 3.37, 28.81], [-1.75, 5.2, 28.85], [-1.71, 8.56, 6.97], [3.42, 3.42, 7.01], [-3.42, 6.85, 9.37], [-1.72, 8.56, 9.35], [-5.14, 5.14, 11.83], [-3.43, 6.85, 11.83], [-3.43, 6.85, 14.26], [-5.14, 5.14, 14.26], [-1.71, 8.56, 16.68], [-3.43, 10.28, 16.68], [-3.43, 6.85, 19.1], [-1.71, 8.56, 19.1], [-5.14, 5.14, 21.52], [-3.43, 6.85, 21.52], [-3.43, 6.85, 23.95], [-1.71, 8.56, 23.95], [-5.13, 5.14, 26.36], [-3.43, 6.85, 26.39], [-3.42, 6.85, 28.68], [-5.13, 5.15, 29.04], [-5.14, 8.56, 6.97], [-0.0, 3.42, 7.01], [-6.85, 6.85, 9.37], [1.71, 1.71, 9.35], [1.71, 1.71, 11.83], [0.0, 0.0, 11.83], [0.0, 0.0, 14.26], [1.71, 1.71, 14.26], [-5.14, 8.56, 16.68], [0.0, 3.43, 16.68], [0.0, 0.0, 19.1], [-5.14, 8.56, 19.1], [1.71, 1.71, 21.52], [0.0, 0.0, 21.52], [0.0, 0.0, 23.95], [-5.14, 8.56, 23.95], [-5.12, 8.56, 26.34], [-6.83, 6.82, 26.39], [-0.06, 0.09, 28.81], [-5.08, 8.53, 28.85], [1.71, 5.14, 6.97], [-0.0, 6.85, 7.01], [0.0, 3.43, 9.37], [1.71, 5.14, 9.35], [-1.71, 1.71, 11.83], [0.0, 3.43, 11.83], [0.0, 3.43, 14.26], [-1.71, 1.71, 14.26], [1.71, 5.14, 16.68], [0.0, 6.85, 16.68], [0.0, 3.43, 19.1], [1.71, 5.14, 19.1], [-1.71, 1.71, 21.52], [0.0, 3.43, 21.52], [0.0, 3.43, 23.95], [1.71, 5.14, 23.95], [1.71, 5.13, 26.32], [0.0, 3.43, 26.38], [-0.01, 3.42, 28.67], [1.74, 5.16, 28.54], [-5.6, 6.96, 43.25], [2.82, 3.96, 42.56], [-4.65, 7.91, 41.7], [-4.35, 5.93, 40.78], [-2.93, 9.64, 39.83], [-3.46, 6.81, 39.0], [-5.47, 7.09, 38.09], [2.79, 3.95, 37.2], [-4.59, 7.95, 36.31], [-4.29, 5.98, 35.37], [-2.86, 9.64, 34.46], [-3.45, 6.82, 33.55], [-5.38, 7.13, 32.68], [-0.53, 0.59, 31.99], [-4.81, 8.34, 30.91], [-1.03, 2.4, 43.25], [0.53, 6.25, 42.56], [-0.09, 3.34, 41.7], [0.22, 1.36, 40.78], [1.64, 5.07, 39.83], [1.1, 2.25, 39.0], [-0.9, 2.53, 38.09], [0.51, 6.23, 37.2], [-0.03, 3.38, 36.31], [0.26, 1.36, 35.46], [1.66, 5.09, 34.58], [1.17, 2.27, 33.74], [-0.87, 2.55, 32.88], [-2.84, 2.9, 31.99], [0.2, 3.62, 31.46], [-3.31, 4.68, 43.25], [-1.75, 8.53, 42.56], [-2.37, 5.62, 41.7], [-2.07, 3.65, 40.78], [-0.64, 7.35, 39.83], [-1.18, 4.53, 39.0], [-3.19, 4.81, 38.09], [-1.77, 8.52, 37.2], [-2.31, 5.67, 36.31], [-2.07, 3.68, 35.45], [-0.63, 7.42, 34.46], [-1.15, 4.59, 33.74], [-3.14, 4.89, 32.68], [-5.01, 5.27, 31.15], [-1.93, 5.46, 30.92]], "largest_force_eV_per_A": 0.029}, "notes_on_the_results": {"warnings": ["The Fermi level has reached r²SCAN's own conduction band, whose carriers hold it back, so the barriers are less sure. The edges are read just behind the relaxed atoms.", "A negative barrier's size isn't reliable, since the edges were corrected after the charge had settled, and the k-mesh misses the band's extremum. It means that there is little or no barrier, and that the other is about the gap."]}, "run_times": ["structure search with the learned potential PET-MAD and D3 (125 atoms): 195 s on 16 vCPUs (AMD EPYC).", "r²SCAN+rVV10 potentials and edges of a bulk crystal in our DFT code (2 atoms): 5 s on 16 vCPUs (AMD EPYC).", "HSE06 band edges of a bulk crystal in our DFT code (2 atoms): 7 s on 16 vCPUs (AMD EPYC).", "r²SCAN+rVV10 relaxation of a slab in our DFT code, 7 runs (45 to 125 atoms): 53 to 970 s each on 16 vCPUs (Intel Xeon).", "r²SCAN+rVV10 single point of a slab in our DFT code, 7 runs (45 to 125 atoms): 36 to 937 s each on 16 vCPUs (Intel Xeon)."]}